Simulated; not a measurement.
{"formula": "AgMgP2O7", "space_group": "C2", "property": "surface energy and band edges", "of": {"face": "(1 1 -1)", "terminations": ["O, with P at 1.42 Å beneath it as cut", "O, with O at 0.62 Å and P at 1.04 Å beneath it as cut"]}, "method": {"name": "r²SCAN on a slab, with HSE06 for the band edges that are marked so", "program": "dft"}, "notes": ["The cut isn't flat, but goes round some atoms.", "The cut breaks 8.9 Mg–O (2.00 to 2.18 Å) and 3.0 Ag–O (2.17 Å) bonds per nm², besides 5.9 Ag–O (2.78 Å) contacts, for the two new faces together.", "The slab's two sides differ, so its energy and stress are their means, and any pair of numbers is in the order of the terminations.", "The slab is bare and stoichiometric. A learned potential (PET-OMat) chose its cut and starting positions, from which r²SCAN relaxed it, with its middle held.", "The remaining notes are on the crystal's structure and ground state.", "r²SCAN can choose the wrong magnetic order, or give one to a crystal that really has none."], "caution": "Some of these results are doubtful; see the notes after them.", "values": {"mean_surface_energy_J_per_m2": null, "ionisation_energy_eV": null, "electron_affinity_eV": null}, "structure": {"cell": {"a": 6.718, "b": 8.455, "c": 4.556, "beta": 104.14}, "sites": [["Ag", "2a", 0, 0, 0], ["Mg", "2a", 0, 0.6193, 0], ["P", "4c", 0.2033, 0.2958, 0.4123], ["O", "2b", 0, 0.2341, 0.5], ["O", "4c", 0.1323, 0.8003, 0.2883], ["O", "4c", 0.1698, 0.4532, 0.2589], ["O", "4c", 0.2457, 0.1609, 0.2095]], "relaxed_in": "r²SCAN", "starting_structure": "a guess, made by putting other elements into another crystal's structure, and relaxing or resizing it with learned potentials", "slab": {"atoms": 110, "thickness_A": 18.7, "surface_cell": {"a": 5.4, "b": 12.55, "gamma": 97.2}}}, "ground_state": {"method": "r²SCAN", "program": "dft", "energy_above_hull_meV_per_atom": 1, "magnetic_order": "antiferromagnetic"}, "notes_on_the_results": {"notes": ["The slab, or the cell that it's set against, may not have kept the crystal's state of spins and orbitals, since the slab has under a quarter of that cell's gap. So its figures are unreliable, and none is given as a value.", "The remaining notes are on the crystal's structure and ground state.", "Without a U, the gap in r²SCAN of a compound with moments on an open d shell can be several times too narrow."], "on_the_method": {"known_error": "None applies, since it gives no value."}}, "run_times": {"this_property": ["The learned potential PET-OMat, first guess at the structure, which DFT may not use (22 atoms): 9 s on 4 vCPUs (AMD EPYC).", "The learned potential PET-OMat, screening and relaxations of candidate slabs, 5 runs: from 2.8 min (at most 96 atoms, 1 face) to 8.3 min (at most 96 atoms, 10 faces) on 16 vCPUs, summing to 24 min.", "r²SCAN single point, 17 runs (spin-polarised): from 21 s (22 atoms, 168 k-points) to 11 min (132 atoms, 45 k-points, cell with vacuum) on 16 vCPUs, summing to 47 min.", "r²SCAN relaxation in a fixed cell, 4 runs (spin-polarised, cell with vacuum): from 1.8 min (66 atoms, 10 k-points, 6 steps) to 19 min (132 atoms, 12 k-points, 12 steps) on 16 vCPUs, summing to 33 min.", "r²SCAN single point with band energies, 3 runs (spin-polarised): from 14 s (22 atoms, 108 k-points, bands at 1 k-point) to 7.8 min (132 atoms, 20 k-points, bands at 16 k-points, cell with vacuum) on 16 vCPUs (AMD EPYC), summing to 14 min.", "r²SCAN single point with band energies (22 atoms, 30 k-points, bands at 1 k-point, spin-polarised): 20 s on 4 vCPUs (Intel Xeon).", "HSE06 single point with band energies (22 atoms, 30 k-points, bands at 5 k-points, spin-polarised): 92 s on 16 vCPUs (Intel Xeon).", "HSE06 single point, 2 runs (6 k-points, spin-polarised, cell with vacuum): 5.4 min (66 atoms) and 7.2 min (88 atoms) on 16 vCPUs (AMD EPYC).", "Together these used 36 vCPU-hours.", "These runs were for 4 cuts of its faces together."]}}